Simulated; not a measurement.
{"subject": "a clean grain boundary", "material": "TiB2 (AlB2 type)", "boundary": "(30-32)[1-210] symmetric tilt boundary", "method": "Plane-wave PAW DFT in our DFT code, at 0 K, without vibrations or spin–orbit coupling. The cell is a periodic bicrystal of 102 atoms, with two equivalent boundaries about 13 Å apart. r²SCAN relaxed its atoms (to 0.01 eV/Å, from a shaken start in place of the program's test for saddles) and its third vector, with the other two held at r²SCAN's bulk lattice. The boundary's energy is the bicrystal's excess over the perfect crystal, on the same k-points in the plane. The work of separation is the energy to part one boundary into two faces in 2 times its repeat, so it has no plastic work and no larger reconstruction. The faces are as the cut leaves them, and may keep part of the boundary. They may also be rough, or rebuild within that repeat as they relax. r²SCAN relaxed the faces on a coarser mesh, and their energy is on one as fine as the bicrystal's. The values in PBEsol and RPBE are single points on r²SCAN's structures, scaled evenly to each method's own bulk volume. The bicrystal's mesh has 96 k-points, a Gaussian smearing of 0.15 eV is extrapolated to none, and the smooth cutoff's middle is 450 eV in r²SCAN, 450 eV in PBEsol and 450 eV in RPBE. The search for lower electronic states was on for these energies.", "search": "Potentials only proposed the structures. 2,635 trials, many with annealing, varied the grains' slide and the boundary's number of atoms, in repeats of up to 2 coincidence cells, at the crystal's own composition. Most ran on the learned potential NEP89, and the learned potential PET-MAD ranked the best. The first two searches, which were independent, did not end on the same energy. r²SCAN relaxed 4 candidates, and this is the lowest that ended soundly, or the simplest within 0.003 J/m² plus 0.7% of it. The cut is the weaker in r²SCAN of the two weakest that the potential found in 804 trials, in the boundary's own repeat and a larger one. It tried flat and wavy cuts, and others from annealing which side each atom goes to, on a fitted count of broken bonds.", "lab_check": "Our energies of conducting compounds' boundaries have no lab check, as we found no usable measurement.", "our_tests": "These are of samples from all our crystals. Of 62 boundaries searched again, about three times as long and from other seeds, 4 fell by 3 to 5% in energy and no other by over 1%. In 30, grains 1.7 times as thick changed the energy by 1.3% on average (at most 6.5%), and the excess volume by 0.03 Å (10% of its mean). Relaxing 13 again, with no symmetry and the program's own tolerances and test for saddles, left 12 within 0.5%, while one grain of the other transformed. On six, VASP's r²SCAN was within 3% of our DFT code's in the work of separation, and in the energy within 4%, or 0.003 J/m² for a twin of 0.02.", "doubts": ["Its work of separation is an upper bound, as a larger repeat or a further search may find a weaker cut."], "geometry": {"relation": "The upper grain is the lower one turned by 180° about the boundary's normal.", "disorientation_deg": 57, "lower_grain's_directions": {"x": "[1-210]", "y": "[10-1-3]"}, "r²SCAN_lattice_constants_A": [3.025, 3.025, 3.222], "in_series": ["symmetric tilt about [1-210], at 123° (the tilt angle, which is 0° on (0001))", "twins by 180° about the boundary's normal"]}, "boundary_energy_J_m2": {"r²SCAN": 2.737, "PBEsol": 2.646, "RPBE": 2.546}, "r²SCAN_plain_faces": {"about": "r²SCAN relaxed the perfect crystal's slab, 14 Å thick or more and in its smallest repeat, at the flat cut on this plane that the potential found weakest. Where the grains' planes differ, it's the mean of their two slabs. The work to those faces is the work of that cleaving less the boundary's energy.", "work_of_cleaving_the_perfect_crystal_J_m2": 7.77, "work_of_separation_to_those_faces_J_m2": 5.03}, "r²SCAN_form": {"about": "A bond joins unlike atoms within 2.97 Å, so any between like atoms go uncounted. An atom is disturbed if its nearest shells, of twelve or more atoms, lie, as a root mean square, over a tenth of the shortest bond from their places in either grain. A hole's radius is the distance from its middle to the nearest nucleus. Counts are for one boundary.", "excess_volume_A3_per_A2": 0.02, "repeat_in_coincidence_cells": 1, "repeat's_area_A2": 33.3, "the_boundary's_plane_is": "no mirror or glide plane", "disturbed_atoms_per_nm2": 66.2, "net_bonds_missing_per_nm2": 15.0, "bonds_cut_in_separation_per_nm2": 48.1, "shortest_distances_A": {"bicrystal": {"B–B": 1.68, "B–Ti": 2.25, "Ti–Ti": 2.66}, "bulk": {"B–B": 1.75, "B–Ti": 2.38, "Ti–Ti": 3.02}}, "roomiest_hole's_radius_A": {"bicrystal": 1.81, "bulk": 1.63}}, "r²SCAN_sites": {"about": "The 12 most disturbed of the boundary's unlike sites, and then the bulk's.", "columns": ["element", "height_over_the_boundary_A", "in_each_repeat", "bonds", "shortest_bond_A", "mean_bond_A", "voronoi_volume_A3", "bader_charge_e"], "rows": [["B", 1.27, 1, 5, 2.26, 2.36, 7.7, -0.75], ["B", -0.26, 1, 6, 2.26, 2.31, 7.5, -0.81], ["Ti", -0.12, 1, 9, 2.25, 2.32, 10.2, 1.28], ["B", -0.31, 1, 6, 2.33, 2.35, 7.7, -0.77], ["B", 1.32, 1, 6, 2.25, 2.3, 7.4, -0.78], ["Ti", -1.18, 1, 10, 2.25, 2.41, 11.4, 1.25], ["B", 0.35, 1, 5, 2.36, 2.48, 8.0, -0.54], ["B", -1.74, 1, 7, 2.3, 2.4, 9.1, -1.07], ["Ti", -0.36, 1, 12, 2.31, 2.36, 10.0, 1.53], ["B", -0.4, 1, 5, 2.25, 2.31, 7.4, -0.71], ["B", 1.62, 1, 5, 2.36, 2.62, 8.0, -0.13], ["B", -1.3, 1, 5, 2.27, 2.29, 6.7, -0.81], ["Ti", "bulk", null, 12, 2.38, 2.38, 10.3, 1.54], ["B", "bulk", null, 6, 2.38, 2.38, 7.6, -0.77]]}, "r²SCAN_other_forms": [{"repeat_in_coincidence_cells": 1, "boundary_energy_J_m2": 2.954, "excess_volume_A3_per_A2": 0.03}, {"repeat_in_coincidence_cells": 2, "boundary_energy_J_m2": 3.147, "excess_volume_A3_per_A2": 0.03}], "r²SCAN_structure": {"about": "The relaxed bicrystal, in Cartesian Å. One boundary lies at z = 13.07, and the other at about 0.", "cell": [[3.025, 0.0, 0.0], [0.0, 10.995, 0.0], [0.0, 0.0, 26.132]], "atoms": ["B 0.76 0.58 0.35", "B 2.27 8.31 1.22", "Ti 0.76 6.53 1.26", "B 2.27 2.97 1.27", "B 2.27 4.75 1.32", "B 0.76 1.79 1.62", "Ti 2.27 10.63 1.90", "B 0.76 8.79 1.97", "B 2.27 1.98 2.70", "B 2.27 5.62 2.82", "Ti 0.76 3.82 2.83", "B 0.76 9.70 3.46", "Ti 2.27 7.85 3.53", "B 0.76 6.04 3.58", "Ti 0.76 0.97 4.21", "B 2.27 10.11 4.24", "B 2.27 2.78 4.29", "B 0.76 3.20 5.07", "B 0.76 6.87 5.09", "Ti 2.27 5.04 5.09", "B 2.27 10.96 5.76", "Ti 0.76 9.12 5.80", "B 2.27 7.28 5.85", "B 0.76 0.38 6.54", "Ti 2.27 2.20 6.56", "B 0.76 4.04 6.61", "B 2.27 8.11 7.37", "B 2.27 4.45 7.38", "Ti 0.76 6.28 7.40", "Ti 2.27 10.37 8.06", "B 0.76 1.21 8.07", "B 0.76 8.52 8.12", "B 2.27 1.63 8.85", "Ti 0.76 3.46 8.90", "B 2.27 5.28 8.94", "B 0.76 9.37 9.61", "B 0.76 5.70 9.73", "Ti 2.27 7.52 9.74", "B 2.27 9.80 10.33", "Ti 0.76 0.65 10.36", "B 2.27 2.45 10.40", "B 0.76 2.85 11.18", "Ti 2.27 4.65 11.23", "B 0.76 6.47 11.32", "B 2.27 10.71 11.76", "Ti 0.76 9.00 11.89", "B 0.76 0.11 12.67", "Ti 2.27 1.85 12.71", "B 0.76 3.64 12.76", "B 0.76 5.41 12.80", "Ti 2.27 7.08 12.94", "B 2.27 10.42 13.42", "B 0.76 2.68 14.28", "Ti 2.27 4.47 14.33", "B 0.76 8.03 14.33", "B 0.76 6.24 14.38", "B 2.27 9.21 14.69", "Ti 0.76 0.37 14.97", "B 2.27 2.21 15.03", "B 0.76 9.01 15.77", "B 0.76 5.38 15.88", "Ti 2.27 7.17 15.89", "B 2.27 1.29 16.53", "Ti 0.76 3.14 16.60", "B 2.27 4.96 16.64", "Ti 2.27 10.03 17.28", "B 0.76 0.89 17.31", "B 0.76 8.21 17.35", "B 2.27 7.79 18.13", "B 2.27 4.13 18.16", "Ti 0.76 5.96 18.16", "B 0.76 0.04 18.83", "Ti 2.27 1.88 18.87", "B 0.76 3.71 18.91", "B 2.27 10.62 19.60", "Ti 0.76 8.79 19.63", "B 2.27 6.96 19.67", "B 0.76 2.89 20.44", "B 0.76 6.54 20.45", "Ti 2.27 4.71 20.47", "Ti 0.76 0.62 21.13", "B 2.27 9.78 21.14", "B 2.27 2.47 21.19", "B 0.76 9.36 21.92", "Ti 2.27 7.54 21.96", "B 0.76 5.71 22.00", "B 2.27 1.63 22.67", "B 2.27 5.30 22.80", "Ti 0.76 3.47 22.81", "B 0.76 1.19 23.40", "Ti 2.27 10.34 23.42", "B 0.76 8.54 23.46", "B 2.27 8.14 24.25", "Ti 0.76 6.35 24.30", "B 2.27 4.53 24.39", "B 0.76 0.29 24.83", "Ti 2.27 2.00 24.95", "B 2.27 10.88 25.73", "Ti 0.76 9.14 25.77", "B 2.27 7.35 25.82", "B 2.27 5.58 25.87", "Ti 0.76 3.91 26.01"]}, "run_times": ["search for the boundary's low forms, on the learned potential NEP89 (in LAMMPS) and the learned potential PET-MAD, 4 runs: 1,027 to 1,382 s each on 16 vCPUs (AMD EPYC).", "r²SCAN relaxation of the bulk, in our DFT code (3 atoms): 21 s on 16 vCPUs (AMD EPYC).", "r²SCAN relaxation of one form of the boundary, with single points of it and of the perfect crystal, in our DFT code, 3 runs (96 to 102 atoms): 303 to 465 s each on 16 vCPUs (AMD EPYC, Intel Xeon).", "r²SCAN relaxation of one form of the boundary, with single points of it and of the perfect crystal, in our DFT code (204 atoms): 32 s on one H100.", "r²SCAN single points of the bicrystal and the perfect crystal, in our DFT code (51 atoms): 628 s on 32 vCPUs (AMD EPYC).", "search for the weakest cut, on the learned potential PET-MAD, 2 runs (102 to 204 atoms): 80 to 182 s each on 16 vCPUs (AMD EPYC, Intel Xeon).", "r²SCAN relaxation and single point of the cleaved cell, in our DFT code, 2 runs (102 atoms): 348 to 4,304 s each on 32 vCPUs (AMD EPYC, Intel Xeon).", "search for the weakest cut, by annealing on broken bonds and then on the learned potential PET-MAD, 2 runs (102 to 204 atoms): 105 to 493 s each on 16 vCPUs (AMD EPYC, Intel Xeon).", "r²SCAN relaxation and single point of the cleaved cell, in our DFT code, 3 runs (57 to 204 atoms): 30 to 105 s each on one H100.", "PBEsol relaxation of the bulk, in our DFT code (3 atoms): 17 s on 16 vCPUs (AMD EPYC).", "PBEsol single points of the bicrystal and the perfect crystal, in our DFT code (102 atoms): 25 s on one H100.", "PBEsol single point of the cleaved cell, in our DFT code (204 atoms): 36 s on one H100.", "RPBE relaxation of the bulk, in our DFT code (3 atoms): 17 s on 16 vCPUs (AMD EPYC).", "RPBE single points of the bicrystal and the perfect crystal, in our DFT code (102 atoms): 28 s on one H100.", "RPBE single point of the cleaved cell, in our DFT code (204 atoms): 34 s on one H100.", "r²SCAN single points of the bicrystal and the perfect crystal, in our DFT code, 2 runs (96 to 204 atoms): 26 to 66 s each on one H100.", "search for the perfect crystal's weakest flat cut, on the learned potential PET-MAD (57 atoms): 24 s on 8 vCPUs (Intel Xeon)."]}